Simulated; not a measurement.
{"formula": "CmPO4", "space_group": "P2_1/c", "property": "altermagnetism and spin splitting", "method": {"name": "r²SCAN", "program": "dft", "known_error": "Its classing of a given order agreed with a second analysis for all 137 antiferromagnets in our tests, so it is as sure as the calculated order and structure."}, "notes": ["The values leave out spin–orbit coupling.", "The remaining notes are on the crystal's structure and ground state.", "Nearly all the compounds of Cm from which the hull is built are copies of like elements' compounds, so a missing competing phase is likelier than usual.", "The gap in r²SCAN is typically 20 to 30% too narrow, by our tests.", "With spin–orbit coupling a gap in r²SCAN is usually too narrow, so it needn't be nearer the real one than the gap without.", "r²SCAN can choose the wrong magnetic order, or give one to a crystal that really has none."], "caution": "Some of these results are doubtful; see the notes after them.", "structure": {"cell": {"a": 6.405, "b": 6.959, "c": 8.119, "beta": 126.15}, "sites": [["Cm", "4e", 0.1846, 0.156, 0.2826], ["P", "4e", 0.3102, 0.6613, 0.1976], ["O", "4e", 0.1201, 0.6667, 0.6183], ["O", "4e", 0.189, 0.5042, 0.2498], ["O", "4e", 0.3391, 0.6022, 0.029], ["O", "4e", 0.4122, 0.2105, 0.1229]], "relaxed_in": "r²SCAN", "starting_structure": "a guess, made by putting other elements into another crystal's structure, with its cell estimated from like compounds, by learned potentials and a fit to DFT's volumes"}, "values": {"is_altermagnet": false, "largest_spin_moment_within_a_sphere_μB": 6.52, "best_other_order_less_best_altermagnet_meV_per_magnetic_atom": -0.3}, "ground_state": {"method": "r²SCAN", "program": "dft", "energy_above_hull_meV_per_atom": 0, "magnetic_order": "antiferromagnetic"}, "notes_on_the_results": {"notes": ["In the calculated order, spins are opposed in all of the Cm–Cm pairs at 4.06 Å and in all at 4.08 Å. The real crystal's pattern can be another.", "It isn't an altermagnet, since a translation takes one spin's atoms to the other's, which makes the two spins' bands the same at every k-point. Of the orders that were searched, the best altermagnet lies within 0.5 meV per Cm of it, which is too close to rank. That compares the best order of each sort on the structure and k-points of the search's rougher runs, and so leaves out what each gains by relaxing.", "The remaining notes are on the crystal's structure and ground state.", "The ground state's band edges weren't searched for again with spin–orbit coupling, so its gap with that may be too wide."]}}